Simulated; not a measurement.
{"film": "amorphous In–Ga–Zn oxide (In:Ga:Zn = 4:2:3)", "defect": "one F in place of an O", "series": "F atoms in place of O in amorphous In–Ga–Zn oxide (In:Ga:Zn = 4:2:3), from site to site", "method": "Plane-wave PAW DFT in our DFT code, at the one k-point (¼, ¼, ¼) and at the film's own fixed lattice. r²SCAN found the structures, with the middle of a smooth cutoff at 330 eV in the searches and then at 540 eV. HSE06, DD-PBE0 and HISS are single points at those structures, at 510 eV. DD-PBE0 has 1/ε∞ = 0.267 of exact exchange, by the film's calculated ε∞, and HISS is a double range-separated hybrid. An even number of electrons was relaxed without spin, and then tested for a lower magnetic state in r²SCAN, but not in the hybrids. \"HSE06, relaxed\" is no single point, but has each structure converged again in HSE06. At each charge DFT relaxed starting structures about the site. Where a first round of those gave a form of the wanted sort, with an even number of electrons, a learned potential proposed more. The lowest form of that sort was taken, which needn't be the lowest in the cell. Where hops were searched, it then settled, step by step, into any lower minimum that it reaches with its charge kept, either over less than 0.2 eV or, if that minimum is no hop away, by a way no higher than its lowest hop. The film wasn't annealed about it. At +1 it's the ion F⁻ at the chosen O's site, or within 2.5 Å of it. At −1, r²SCAN searched for a form that traps two further electrons on metals, of which one lies within 4.2 Å of that site or of the ion. Where there is none, or the level (+1/−1) lies over the conduction edge, it's a shallow donor as far as this search shows, and any such trap is at most metastable. Its starts had the ion at or beside its site, so that form and level are for an ion that has had no time to diffuse away. Parting into a neutral vacancy and a distant ion is often lower, and is estimated apart, where both were calculated. That adds the vacancy's formation energy to that of the added ion that is its cell's lowest in r²SCAN, with no interaction or barrier. Charge 0 wasn't searched, since all three traps of one electron that we tested gave it to the band in a larger cell. A hop moves the defect by over 1.5 Å, or changes which anions are bonded to each other. It keeps its charge all the way, and in r²SCAN has a barrier back of at least 0.15 eV. Ways on which the charge leaves for a band weren't aimed at, and don't count. A move of under 2.5 Å counts only if the ion both loses a metal and gains one. Changing places with an O was hardly searched. A hop may only cross the void that it's in, and leaving that can take several times as much, so the lowest doesn't show how mobile it is. Its hops were aimed at places between the film's atoms. Most leave its own site vacant, though an O may move in. Those by way of a second vacancy, which may be far lower, weren't searched. A hop's barrier is r²SCAN's highest saddle over the start, with no zero-point energy or correction for images. Where it has several, those within 0.1 eV of that one were tested too, and some lower ones, as where its prefactor is large. Its rate adds the waiting time over any of them that lengthens the wait by a quarter or more in some method. An untested one may still be the slowest. A rate is along that one way, and counts no time in any minimum but the start. A hop's end may fall further. A single hop may be undone, so these aren't the activation energies of diffusion. Climbing-image nudged elastic bands (NEBs) ran towards the likeliest neighbouring minima. A saddle was sought at each hump, and any that converged was relaxed down both sides, until saddles, or NEBs with no hump, joined the two ends, or a few rounds had run. The lowest hops found are given, with each sort of end in turn. Rates are from harmonic transition-state theory with quantum modes and no thermal expansion, times Skodje and Truhlar's tunnelling factor for a parabolic barrier. A prefactor is one saddle's rate divided by exp(−barrier/kT), so it includes the zero-point energy, which the barrier leaves out. Every method's rate has r²SCAN's prefactor, in which any other mode within 15 cm⁻¹ of zero counts as 15. The modes are the whole cell's, at the lower cutoff. Structures and charges are r²SCAN's. A way that was still unjoined after a few rounds of NEBs was dropped, unless those put it under every joined hop, in which case more were run. In, Ga and Zn count as bonded to O, F or N within 2.65, 2.35 and 2.5 Å, and to Cl within 0.35 more. Two anions are bonded within 2.1 Å, or 2.3 with Cl. A metal's count of O leaves out an added O₂. Its bond to O is broken or made if it passes that length by 0.15 Å on both sides.", "film's_making": "The film is modelled by 6 cubic, periodic and stoichiometric cells of 168 atoms, with no surface and no hydrogen of their own. A learned potential cooled each from a melt, at 10 K/ps from 1,900 to 700 K, at no pressure. 2 more of this film's cells were dropped for beginning to crystallise. r²SCAN relaxed the cells to zero pressure, though a cube keeps a shear stress of about 1 GPa, and aged them: it put a vacancy (neutral, and +2) or a proton at each O, or a hydride beside each metal atom, relaxed, undid that and relaxed again, and kept any form that was over 0.04 eV lower with no O–O or metal–metal bond. A wider search can still find lower ones. A sputtered or ALD film isn't made so, and its structure may differ.", "known_errors": "At 14 sites of seven such defects in two compositions, r²SCAN's search was repeated with about twice the starts and paths. Two, of F and Cl in an O's place, found lower starts and hadn't ended. Of the others' 14 lowest barriers, eight stayed within 0.05 eV, and six fell, by 3 to 23%, so a lower hop is often missed. Converged again in cells four times as large, in r²SCAN at the lower cutoff, 13 barriers moved by 0.06 eV (root mean square; 4% of their mean), and one of them by about 20%. Another, which moves 26 atoms, didn't converge there. At the same structures, 94 r²SCAN barriers, none of them O₂'s, differed in VASP by 0.05 eV (root mean square; 4% of their mean), and the oxide ion's by 9%. Against the RPA at the same structures, 131 barriers of F, Cl, N₂ and the oxide ion differed by 8% in r²SCAN, 4% in HSE06, 5% in DD-PBE0 and 14% in HISS (root mean squares, over their mean of 1.3 eV). These defects' prefactors weren't tested, and nor was the harmonic approximation.", "lab_check": "We know of no measured barrier or rate that is surely this defect's, so these values are unchecked.", "cell": {"atoms": "In32 Ga16 Zn24 O96", "side_Å": 12.93, "film's_density_g/cm³": 6.04}, "site": "cell 2, site 113 (In3), an O that was chosen at random, apart from its cell's others", "charges": [{"charge": "+1", "start": {"it_is": "a fluoride ion", "its_anions": [{"atom": "F", "its_metals_(and_how_many_O_each_has)": "In at 2.16 Å (4 O), In at 2.26 Å (5 O), In at 2.28 Å (4 O)", "Bader_charge_e": -0.8}]}, "search": "18 relaxations at neighbouring places, 17 NEBs and 15 saddles, some of which may be the same", "hops": [{"hop": "F moves to another place", "its_move_Å": 3.06, "its_metals": {"kept": "In", "lost": "In2", "gained": "Zn2"}, "from_its_site_at_the_start_and_the_end_Å": [0.1, 3.0], "an_O_ends_within_1_Å_of_where_it_was": false, "saddles_on_the_way": 3, "film's_change": {"furthest_move": "F by 3.06 Å", "move_over_0.5_Å": "1 F, 12 O, 2 Ga, 3 Zn and 2 In", "bonds_broken": "2 In–O, 1 Ga–O and 5 Zn–O", "bonds_made": "3 In–O, 2 Ga–O and 4 Zn–O"}, "saddle": {"its_unstable_mode_moves_most": "F", "its_anions": [{"atom": "F", "its_metals_(and_how_many_O_each_has)": "Zn at 1.95 Å (3 O), In at 2.07 Å (4 O)", "Bader_charge_e": -0.79}], "atoms_within_3.5_Å_of_the_moving_F_xyz": "F 0.00 0.00 0.00; Zn -1.67 0.20 0.98; In 1.42 0.66 -1.35; O 2.47 -0.48 0.14; O -0.24 0.79 -2.60; O 0.68 -1.57 2.19; Ga 1.71 -2.10 0.70; O -2.41 1.49 -0.22; O -0.95 0.90 2.66; O -2.30 -1.55 1.27; O 1.21 -2.74 -0.98; In 1.13 0.31 3.09; Ga -2.14 1.65 -2.05; Zn -1.03 -0.98 -3.10", "imaginary_wavenumber_cm⁻¹": 92}, "end": {"it_is": "a fluoride ion", "its_anions": [{"atom": "F", "its_metals_(and_how_many_O_each_has)": "Zn at 2.05 Å (3 O), In at 2.22 Å (4 O), Zn at 2.26 Å (4 O)", "Bader_charge_e": -0.8}]}, "end_over_the_start_eV": {"r²SCAN": 1.92, "HSE06": 2.0, "DD-PBE0": 2.03, "HISS": 2.31, "HSE06, relaxed": 2.0}, "barrier_eV": {"r²SCAN": 2.1, "HSE06": 2.08, "DD-PBE0": 2.11, "HISS": 2.31, "HSE06, relaxed": 2.09}, "barrier's_range_across_methods": {"eV": 0.23, "percent_of_their_mean": 11}, "zero-point_change_eV": -0.02, "rates": {"100 °C": {"prefactor_THz": 28.0, "log10_of_the_rate_per_second": {"r²SCAN": -14.9, "HSE06": -14.7, "DD-PBE0": -15.0, "HISS": -17.8, "HSE06, relaxed": -14.7}, "range_in_decades": 3.1}, "250 °C": {"prefactor_THz": 26.0, "log10_of_the_rate_per_second": {"r²SCAN": -6.8, "HSE06": -6.7, "DD-PBE0": -6.9, "HISS": -8.9, "HSE06, relaxed": -6.7}, "range_in_decades": 2.2}, "400 °C": {"prefactor_THz": 26.0, "log10_of_the_rate_per_second": {"r²SCAN": -2.3, "HSE06": -2.2, "DD-PBE0": -2.4, "HISS": -3.9, "HSE06, relaxed": -2.2}, "range_in_decades": 1.7}}, "notes": ["In HISS there is little or no barrier back, so the end wouldn't last.", "Much of the cell rearranges on the way, so its barrier and prefactor may depend strongly on the cell's size."]}], "barriers_of_the_other_hops_that_were_found,_in_r²SCAN_at_the_lower_cutoff_eV": [2.53, 2.96, 3.21]}], "note_on_the_runs": "A run of rough relaxations has up to four, with the time of all and the steps of the longest.", "run_times": ["rough r²SCAN relaxations of a search, in our DFT code, 5 runs (168 atoms): 754 to 1,380 s each on 4 vCPUs (AMD EPYC, Intel Xeon).", "rough r²SCAN bands, with their saddles and descents, in our DFT code, 17 runs (168 atoms): 200 to 4,814 s each on 4 vCPUs (AMD EPYC, Intel Xeon).", "r²SCAN saddle search and single point, in our DFT code (168 atoms): 290 s on 8 vCPUs (Intel Xeon).", "single points in HSE06, DD-PBE0, HISS, with the search for lower states, in our DFT code, 2 runs (168 atoms): 42 to 49 s each on one H100.", "HSE06 saddle search and single point, in our DFT code (168 atoms): 30 s on one H100.", "r²SCAN relaxation and single point, in our DFT code (168 atoms): 418 s on 8 vCPUs (Intel Xeon).", "HSE06 relaxation and single point, in our DFT code (168 atoms): 23 s on one H100.", "the whole cell's rough r²SCAN force constants, by finite differences, in our DFT code, 2 runs (168 atoms): 206 to 218 s each on one H100."]}